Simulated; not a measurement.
{"formula": "Ca3TaAs3O", "space_group": "Pnma", "property": "orbital make-up of the electronic states", "method": {"name": "r²SCAN, with Löwdin's projections of the states", "program": "our DFT code", "known_error": "In our tests on 61 crystals, our DFT code and VASP agreed within 0.05 eV on a centre and 1 point on a share nine times in ten, but another choice of orbitals often changes a share by 10 to 60% of itself, and typically moves a centre by 0.1 eV, or by 0.3 for an early metal's d and 0.7 for a metal's p."}, "notes": ["Our DFT code projects the states on free atoms' orbitals, made orthogonal by Löwdin's method, and our own script averages over energy, so counts and shares are approximate.", "A shell's centre is the mean energy of the middle 80% of its filled states, over all its element's atoms, and its marks are the means around their 10% and 90% points. Its count includes its share of the bonds, so a formally empty shell has one too.", "What a shell has below the lowest energy that is counted, as in the 2s bands of N, O and F, is left out, so its count can be short.", "Energies are from the valence-band top, and states are counted down to −12 eV, or −17 for As 4s. A shell may have gaps between its marks, so its centre is a mean and needn't be a level. Weight in a distant band can pull a mark far out, and the centre too.", "The shares of the highest filled and the lowest empty state are means over any states that are degenerate with them. Those within 0.3 eV can differ, since a flatter band nearby can outweigh that state.", "The rest of the states lies in shells that aren't named, such as most elements' outer s, or in no orbital, as between the atoms. Most metals' empty p shells aren't projected on, so their neighbours' counts and shares take in part of that weight.", "The empty d shell of Ca is projected on for the shares, and not for the counts.", "The d shell of Ca is wide enough to take in part of the neighbours' states, so its weight in the filled states can be too high.", "These states are calculated without spin–orbit coupling, which would split Ta 5d.", "The remaining notes are on the crystal's structure and ground state.", "The gap in r²SCAN is typically 20 to 30% too narrow, by our tests."], "structure": {"cell": {"a": 6.108, "b": 10.306, "c": 12.439}, "sites": [["Ca", "4c", 0.233, 0.25, 0.127], ["Ca", "8d", 0.249, 0.5421, 0.3747], ["Ta", "4c", 0.1548, 0.25, 0.5506], ["As", "4c", 0.2395, 0.25, 0.3602], ["As", "8d", 0.2378, 0.5415, 0.1282], ["O", "4c", 0.3467, 0.25, 0.9442]], "relaxed_in": "r²SCAN", "starting_structure": "a guess, made by putting other elements into another crystal's structure, and relaxing or resizing it with learned potentials"}, "values": {"filled_shells": {"Ta 5d": {"electrons_per_atom": 3.5, "centre_eV": -2.76, "lower_mark_eV": -6.8, "upper_mark_eV": -1.0}, "As 4s": {"electrons_per_atom": 1.7, "centre_eV": -9.66, "lower_mark_eV": -10.1, "upper_mark_eV": -8.3}, "As 4p": {"electrons_per_atom": 4.5, "centre_eV": -1.48, "lower_mark_eV": -2.8, "upper_mark_eV": -0.4}, "O 2p": {"electrons_per_atom": 5.1, "centre_eV": -4.91, "lower_mark_eV": -5.2, "upper_mark_eV": -3.7}}, "shares_within_0.3_eV_of_the_valence_band_top_percent": {"As 4p": 77, "Ca 3d": 14, "Ta 5d": 5, "O 2p": 1, "the rest": 2}, "shares_within_0.3_eV_of_the_conduction_band_bottom_percent": {"Ca 3d": 42, "Ta 5d": 35, "As 4p": 13, "O 2p": 1, "As 4s": 1, "the rest": 7}, "shares_of_the_highest_filled_state_percent": {"As 4p": 87, "Ca 3d": 6, "Ta 5d": 3, "the rest": 3}, "shares_of_the_lowest_empty_state_percent": {"Ca 3d": 49, "Ta 5d": 32, "As 4p": 10, "O 2p": 1, "the rest": 8}}, "ground_state": {"method": "r²SCAN", "program": "our DFT code", "energy_above_hull_meV_per_atom": 0, "magnetic_order": "none"}, "run_times": {"this_property": ["Our DFT code, r²SCAN single point with density of states, 2 runs (32 atoms, 36 k-points, 270-point k-mesh for the density of states): 1.8 to 1.9 min each on 16 vCPUs (AMD EPYC).", "Of these, the runs added for the analysis of the shells (methods run: r²SCAN) used 29 vCPU-minutes.", "Of these, the runs added for the analysis of the band edges (methods run: r²SCAN) used 31 vCPU-minutes.", "A calculation may also rest on runs that weren't added for it."]}}